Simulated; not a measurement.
{"series": "Pairs of Sc on a site of Hf with a defect on a site of Hf in polar Hf0.5Zr0.5O2 with its cations ordered, at the charge 0", "what_changes": "the partner", "about": "These values are gathered from the members' own records, and the series may have further members that aren't given here. A pair of members is compared in the methods that have both. The methods disagree on it if two put it in opposite orders, each by more than any stated margin, and it's otherwise too close to tell if one is within that margin. Signs are counted likewise. A percentage is null where the mean size is within the margin. Agreement between methods doesn't show that they're right.", "quantities": [{"quantity": "the relaxation volume, in Å³", "methods_and_checks": ["Plane-wave PAW DFT, from supercells' stresses, with each method on its own lattice. Against measurements, and as a share of their mean size, HSE06 missed the volumes of 12 dopants in Si, Ge, GaAs and diamond by 20% on average, the pressure shifts of 16 levels in Si, Ge, GaAs and InP by 19%, and the traceless dipoles of 6 defects in Si and diamond by 26%, with every clear sign right. Most of those levels' shifts are largely the band's own. No other host was checked, and so no oxide or nitride."], "members": [{"member": "Sc on a site of Hf", "HSE06": 3.5, "DD-r²SCAN": 3.6, "r²SCAN": 3.8}, {"member": "Ta on a site of Hf", "HSE06": -3.2, "DD-r²SCAN": -3.1, "r²SCAN": -2.9}, {"member": "W on a site of Hf", "HSE06": -4.0, "DD-r²SCAN": -3.9, "r²SCAN": -3.6}, {"member": "Y on a site of Hf", "HSE06": 8.1, "DD-r²SCAN": 8.2, "r²SCAN": 8.4}], "agreement": {"margin": 0.7, "all methods": {"on_each_member's_sign": {"agree": 4, "disagree": 0}, "on_each_pair's_order": {"agree": 5, "disagree": 0, "too_close_to_tell": 1}}, "DD-r²SCAN against HSE06": {"on_each_member's_sign": {"agree": 4, "disagree": 0}, "on_each_pair's_order": {"agree": 6, "disagree": 0}, "mean_difference": 0.1, "mean_absolute_difference_as_percent_of_the_mean_size": 2.1, "mean_absolute_difference_in_changes_between_members_as_percent_of_their_mean_size": 0.0}, "r²SCAN against HSE06": {"on_each_member's_sign": {"agree": 4, "disagree": 0}, "on_each_pair's_order": {"agree": 5, "disagree": 0, "too_close_to_tell": 1}, "mean_difference": 0.325, "mean_absolute_difference_as_percent_of_the_mean_size": 6.9, "mean_absolute_difference_in_changes_between_members_as_percent_of_their_mean_size": 0.7}}}]}